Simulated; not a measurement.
{"property": "how strain changes a point defect's energies", "host": "zinc-blende CdTe", "formula": "CdTe", "defect": "As on a site of Te paired with a vacancy of Cd", "symbol": "As_Te–v_Cd", "method": "Plane-wave PAW DFT, in a supercell of 256 sites with one k-point away from Γ, Gaussian smearing of 0.01 eV and no symmetry, at 0 K and without vibrations, dispersion or spin–orbit coupling. Each charge starts from its own lowest site, structure and spin, which a search of many sites, rebonded shapes and random moves had found in r²SCAN and HSE06, without strain and with an older build. Other low shapes or spins were tried again here, and any that came lower was taken. HSE06 relaxed the atoms to 0.005 eV/Å without strain, and to 0.01 at each strain of the series. DD-r²SCAN and r²SCAN each moved the atoms again, without strain. Each method has its own lattice and elastic constants, and its cutoff's middle is 390 eV in HSE06, 450 eV in DD-r²SCAN and 450 eV in r²SCAN. DD-r²SCAN is a dielectric-dependent global hybrid on r²SCAN, whose 13.3% of exact exchange is the inverse of r²SCAN's optical permittivity. Each relaxed cell was searched for lower electronic states, with an open shell's net spin held. A strained one starts from the unstrained structure and magnetic order, so another form may come lower under strain. Dipoles come from the stress less the perfect supercell's, averaged over the defect's own symmetry. Charged formation energies have Kumagai and Oba's correction, with r²SCAN's static permittivity and its slope in the strain. Their dipoles take the band edge's own slope, in place of the program's estimated offset.", "known_error": "Against measurements, and as a share of their mean size, HSE06 missed the volumes of 12 dopants in Si, Ge, GaAs and diamond by 20% on average, the pressure shifts of 16 levels in Si, Ge, GaAs and InP by 19%, and the traceless dipoles of 6 defects in Si and diamond by 26%, with every clear sign right. Most of those levels' shifts are largely the band's own. No other host was checked, and so no oxide or nitride.", "definitions": "Strain and stress are positive in tension. The conventional cell's a lies along x and its b in the plane of x and y, and tensors are listed as xx, yy, zz, yz, xz and xy. The elastic dipole is minus the formation energy's slope in the strain, with the atoms' chemical potentials fixed. The relaxation volume is that energy's slope in the pressure, where 1 Å³ is 6.24 meV/GPa. It's the crystal's change of volume at a fixed number of sites. An atom's listed neighbours are only its nearest, and may leave out bonds that are over about a tenth longer. So these volumes and the series leave out the new site that a vacancy's atom may take elsewhere, which its formation volume and enthalpy would include. A charged defect's values depend on where its electrons go, and have the Fermi level tied to the valence band's top unless they name the conduction band. Where a strain splits either edge, dipoles and slopes take its mean, while the series takes the highest valence state and the lowest conduction one. Under biaxial strain the crystal is a film on the named plane with a free face, and under uniaxial stress a bar along the named direction with free sides, both by linear elasticity. Slopes are for the printed orientation under each equivalent plane or direction. The series takes at each sign the one that lowers the energy most, as if the defect could turn.", "notes": ["By the search it can also take the charge -1, +2 and +3, at which it wasn't strained."], "host_crystal": {"space_group": "F-43m", "a_b_c_Å": {"HSE06": [6.564, 6.564, 6.564], "DD-r²SCAN": [6.542, 6.542, 6.542], "r²SCAN": [6.557, 6.557, 6.557]}, "volume_per_atom_Å3": {"HSE06": 35.35, "DD-r²SCAN": 34.99, "r²SCAN": 35.25}, "bulk_modulus_GPa": {"HSE06": 40, "DD-r²SCAN": 42, "r²SCAN": 40}, "elastic_constants_in_HSE06_GPa": {"C11": 52, "C12": 33, "C44": 20}, "band_gap_eV": {"HSE06": 1.5, "DD-r²SCAN": 1.83, "r²SCAN": 1.17}, "gap_under_pressure_meV_per_GPa": {"HSE06": 86.0, "DD-r²SCAN": 83.7, "r²SCAN": 79.7}, "dipole_to_add_per_unit_charge_for_the_conduction_band_in_HSE06_eV": [3.4, 3.4, 3.4, 0.0, 0.0, 0.0]}, "states": [{"charge": -2, "net_spin_μB": 1, "structure_in_HSE06": {"point_group_within_0.04_Å": "3m", "in_words": "One As has 3 Cd at 2.60 Å, and lies 0.29 Å from a site of Te, which in the perfect crystal has 4 neighbours at a mean 2.84 Å. A site of Cd, which in the perfect crystal has 4 neighbours at a mean 2.84 Å, is empty, with 3 Te at 2.56 Å and 1 As at 3.13 Å from its middle. The largest moments, in μB, are 0.77 on As.", "nearest_atoms_Å": ["As 0.91 -0.91 0.90", "Te -2.38 -0.60 -2.37", "Te 0.60 2.38 -2.37", "Te -2.38 2.38 0.60", "Cd 2.26 -2.26 -0.86", "Cd 2.26 0.86 2.26", "Cd -0.86 -2.26 2.26"]}, "Bader_charges_and_volumes_in_HSE06": "As -0.51 e and 40.4 Å³; the perfect host's Cd +0.63 e and 24.9 Å³; the perfect host's Te -0.63 e and 45.7 Å³", "elastic_dipole_eV": {"HSE06": [-7.4, -7.4, -7.4, 0.3, -0.3, 0.3], "DD-r²SCAN": [-8.4, -8.4, -8.4, 0.5, -0.5, 0.5], "r²SCAN": [-8.6, -8.6, -8.6, 0.6, -0.6, 0.6]}, "relaxation_volume_Å3": {"HSE06": -29.9, "DD-r²SCAN": -32.1, "r²SCAN": -34.2}, "relaxation_volume_with_the_Fermi_level_at_the_conduction_band_Å3": {"HSE06": -57.4, "DD-r²SCAN": -59.0, "r²SCAN": -59.8}, "slopes_of_the_formation_energy": {"meV_per_%_of_biaxial_strain": {"(0 0 1), (0 1 0), (1 0 0)": {"HSE06": 52, "DD-r²SCAN": 55, "r²SCAN": 56}}, "meV_per_%_of_strain_under_uniaxial_stress": {"[1 1 0], [1 0 -1], [0 1 1]": {"HSE06": 22, "DD-r²SCAN": 22, "r²SCAN": 23}, "[1 -1 0], [0 1 -1], [1 0 1]": {"HSE06": 29, "DD-r²SCAN": 33, "r²SCAN": 34}}}}], "agreement_of_the_methods": "Each of the defect's volumes and slopes has 3 methods. Of the 5 that aren't close to zero, they agree on every sign, and their range is a median 8% of the largest size.", "series_in_HSE06": {"hydrostatic_pressure": {"volume_change_%": [-1.5, 0.0, 1.5], "pressure_GPa": [0.61, 0.0, -0.57], "band_gap_eV": [1.552, 1.501, 1.45], "charge_-2": {"change_in_formation_energy_meV": [-126, 0, 100], "mean_distance_from_As_to_its_3_nearest_Cd_Å": [2.593, 2.602, 2.611], "mean_distance_from_an_empty_site_of_Cd_to_its_neighbours_Å": [2.642, 2.707, 2.771]}}, "biaxial_strain_on_(0 0 1)_unless_another_is_named": {"strain_%": [-2.0, -1.0, 0.0, 1.0, 2.0], "stress_GPa": [-0.88, -0.43, 0.0, 0.41, 0.79], "volume_change_per_unit_strain": 0.7, "band_gap_eV": [1.487, 1.497, 1.501, 1.427, 1.356], "rise_of_the_valence_top_beyond_its_mean_slope_meV": [56, 27, 0, 48, 92], "what_spin–orbit_coupling_would_add_to_that_rise_meV": [2, 1, 0, -23, -43], "charge_-2": {"change_in_formation_energy_meV": [-242, -112, 0, -50, -101], "mean_distance_from_As_to_its_3_nearest_Cd_Å": [2.595, 2.598, 2.602, 2.607, 2.613], "mean_distance_from_an_empty_site_of_Cd_to_its_neighbours_Å": [2.65, 2.678, 2.707, 2.738, 2.771]}}, "uniaxial_stress_along_[1 1 0]_unless_another_is_named": {"strain_%": [-1.0, 0.0, 1.0], "stress_GPa": [-0.42, 0.0, 0.41], "volume_change_per_unit_strain": 0.35, "band_gap_eV": [1.472, 1.501, 1.464], "rise_of_the_valence_top_beyond_its_mean_slope_meV": [40, 0, 24], "what_spin–orbit_coupling_would_add_to_that_rise_meV": [-18, 0, -5], "charge_-2": {"direction": ["[1 -1 0]", null, "[1 1 0]"], "change_in_formation_energy_meV": [-113, 0, -26], "mean_distance_from_As_to_its_3_nearest_Cd_Å": [2.602, 2.602, 2.606], "mean_distance_from_an_empty_site_of_Cd_to_its_neighbours_Å": [2.688, 2.707, 2.719]}}}, "run_times": ["r²SCAN relaxation and search for lower states of the perfect supercell, in the DFT code (256 atoms): 874 s on 32 vCPUs (Intel Xeon).", "r²SCAN relaxation, in the DFT code, 3 runs (255 atoms): 777 to 1,470 s each on 32 vCPUs (AMD EPYC 9755, Intel Xeon 6975P-C).", "HSE06 relaxation and search for lower states of the perfect supercell, in the DFT code (256 atoms): 171 s on one H100.", "HSE06 relaxation and search for lower states, in the DFT code (255 atoms): 199 s on one H100.", "HSE06 relaxations and searches for lower states under strain of the perfect supercell, in the DFT code, 4 runs (256 atoms): 313 to 651 s each on one H100.", "HSE06 relaxations and searches for lower states under strain, in the DFT code (255 atoms): 1,371 s on one H100.", "DD-r²SCAN relaxation and search for lower states of the perfect supercell, in the DFT code (256 atoms): 246 s on one H100.", "DD-r²SCAN relaxation and search for lower states, in the DFT code (255 atoms): 300 s on one H100.", "r²SCAN relaxation and search for lower states, in the DFT code (255 atoms): 1,667 s on 32 vCPUs (AMD EPYC 9755)."]}